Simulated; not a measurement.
{"formula": "NaGd(NH2)4", "space_group": "C2/c", "property": "Bader charges", "method": {"name": "r²SCAN, with Bader's analysis of the density", "program": "our DFT code", "known_error": "In our tests on over 100 crystals, our DFT code's and VASP's mean charges of an element differed by 0.01 e in the median, and by about 0.3 e at most, in perchlorates, where our DFT code's match a calculation with all the electrons."}, "notes": ["A Bader charge is not an oxidation state: in a salt it's usually smaller, and in an alloy it also counts how the atoms share the space.", "Our own script averages the atoms' charges, and gives any maximum of the density on a bond between two like atoms of a non-metal or metalloid to those atoms.", "The remaining notes are on the crystal's structure and ground state.", "The gap in r²SCAN is typically 20 to 30% too narrow, by our tests.", "r²SCAN can choose the wrong magnetic order, or give one to a crystal that really has none."], "values": {"mean_charges_e": {"Na": 0.87, "Gd": 2.14, "N": -1.4, "H": 0.32}, "mean_basin_volumes_Å3": {"Na": 9.1, "Gd": 15.7, "N": 19.0, "H": 4.7}}, "structure": {"cell": {"a": 7.074, "b": 15.549, "c": 6.017, "beta": 123.45}, "sites": [["Na", "4e", 0, 0.0446, 0.25], ["Gd", "4e", 0, 0.816, 0.25], ["N", "8f", 0.2331, 0.0755, 0.7394], ["N", "8f", 0.2477, 0.3052, 0.7679], ["H", "8f", 0.1286, 0.3507, 0.6547], ["H", "8f", 0.1598, 0.4537, 0.0813], ["H", "8f", 0.1615, 0.4069, 0.3183], ["H", "8f", 0.1898, 0.2137, 0.3415]], "relaxed_in": "r²SCAN", "starting_structure": "a guess, made by putting other elements into another crystal's structure, and relaxing or resizing it with learned potentials"}, "ground_state": {"method": "r²SCAN", "program": "our DFT code", "energy_above_hull_meV_per_atom": 0, "magnetic_order": "antiferromagnetic"}, "run_times": {"this_property": ["Our DFT code, r²SCAN single point with Bader charges (28 atoms, 144 k-points, spin-polarised): 84 s on 16 vCPUs (Intel Xeon)."]}}